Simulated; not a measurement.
{"series": "Adsorption of Mo(CO)6 on wurtzite ZnO(10-10)", "what_changes": "how the surface is ended", "about": "These values are gathered from the members' own records, and the series may have further members that aren't given here. A pair of members is compared in the methods that have both. The methods disagree on it if two put it in opposite orders, each by more than any stated margin, and it's otherwise too close to tell if one is within that margin. Signs are counted likewise. A percentage is null where the mean size is within the margin. Agreement between methods doesn't show that they're right.", "quantities": [{"quantity": "adsorption energy, in eV", "methods_and_checks": ["Plane-wave PAW DFT, with one adsorbate in a periodic slab's cell. A learned potential proposed the poses, r²SCAN+rVV10 relaxed the best, and the other functionals took its lowest structure, which they relaxed again on metals and left as it was elsewhere, so another form may be lower in them. Each value is for the lowest structure found in which the adsorbate stays whole, counted from the clean slab and the free adsorbate, and is negative for binding. A member that reacted in every start, or in effect in its lowest structure, is missing. Reactions weren't searched for and no barrier was calculated, so a member with no remark on a lower product may be only metastable too. Members can also differ in their cell, as each one's coverage shows, and unlike surfaces in their slab's thickness and in how fully they're ended."], "members": [{"member": "bare wurtzite ZnO(10-10)", "note": "0.7 per nm²; C bonded to the surface's O at 1.37 Å; its class is unchecked against measurements", "r²SCAN+rVV10": -1.53, "rev-vdW-DF2": -1.09, "RPBE-D3": -0.94, "HSE06-D3": -1.48, "ωB97M-V": -1.43}, {"member": "fluorinated wurtzite ZnO(10-10), with 11.9 F per nm²", "note": "0.7 per nm²; no bond to the surface; counted from a metastable form of the clean slab; its class is unchecked against measurements", "r²SCAN+rVV10": -0.75, "rev-vdW-DF2": -0.44, "RPBE-D3": -0.52, "HSE06-D3": -0.69, "ωB97M-V": -0.73}, {"member": "hydroxylated wurtzite ZnO(10-10), with 3.0 terminal OH, 3.0 bridging OH and 3.0 H₂O per nm²", "note": "0.7 per nm²; no bond to the surface; its class is unchecked against measurements", "r²SCAN+rVV10": -0.57, "rev-vdW-DF2": -0.38, "RPBE-D3": -0.48, "HSE06-D3": -0.58, "ωB97M-V": -0.57}], "agreement": {"margin": 0.05, "all methods": {"on_each_member's_sign": {"agree": 3, "disagree": 0}, "on_each_pair's_order": {"agree": 2, "disagree": 0, "too_close_to_tell": 1}}, "rev-vdW-DF2 against r²SCAN+rVV10": {"on_each_member's_sign": {"agree": 3, "disagree": 0}, "on_each_pair's_order": {"agree": 3, "disagree": 0}, "mean_difference": 0.313, "mean_absolute_difference_as_percent_of_the_mean_size": 33.0, "mean_absolute_difference_in_changes_between_members_as_percent_of_their_mean_size": 26.0}, "RPBE-D3 against r²SCAN+rVV10": {"on_each_member's_sign": {"agree": 3, "disagree": 0}, "on_each_pair's_order": {"agree": 2, "disagree": 0, "too_close_to_tell": 1}, "mean_difference": 0.303, "mean_absolute_difference_as_percent_of_the_mean_size": 31.9, "mean_absolute_difference_in_changes_between_members_as_percent_of_their_mean_size": 52.1}, "HSE06-D3 against r²SCAN+rVV10": {"on_each_member's_sign": {"agree": 3, "disagree": 0}, "on_each_pair's_order": {"agree": 3, "disagree": 0}, "mean_difference": 0.0333, "mean_absolute_difference_as_percent_of_the_mean_size": 4.2, "mean_absolute_difference_in_changes_between_members_as_percent_of_their_mean_size": 7.3}, "ωB97M-V against r²SCAN+rVV10": {"on_each_member's_sign": {"agree": 3, "disagree": 0}, "on_each_pair's_order": {"agree": 3, "disagree": 0}, "mean_difference": 0.04, "mean_absolute_difference_as_percent_of_the_mean_size": 4.2, "mean_absolute_difference_in_changes_between_members_as_percent_of_their_mean_size": 10.4}}}]}